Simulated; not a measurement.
{"formula": "LuRhF7", "space_group": "P2_1", "property": "orbital make-up of the electronic states", "method": {"name": "r²SCAN, with Löwdin's projections of the states", "program": "our DFT code", "known_error": "In our tests on 61 crystals, our DFT code and VASP agreed within 0.05 eV on a centre and 1 point on a share nine times in ten, but another choice of orbitals often changes a share by 10 to 60% of itself, and typically moves a centre by 0.1 eV, or by 0.3 for an early metal's d and 0.7 for a metal's p."}, "notes": ["Our DFT code projects the states on free atoms' orbitals, made orthogonal by Löwdin's method, and our own script averages over energy, so counts and shares are approximate.", "A shell's centre is the mean energy of the middle 80% of its filled states, over all its element's atoms, and its marks are the means around their 10% and 90% points. Its count includes its share of the bonds, so a formally empty shell has one too.", "What a shell has below the lowest energy that is counted, as in the 2s bands of N, O and F, is left out, so its count can be short.", "Energies are from the valence-band top, and states are counted down to −12 eV. A shell may have gaps between its marks, so its centre is a mean and needn't be a level. Weight in a distant band can pull a mark far out, and the centre too.", "The shares of the highest filled and the lowest empty state are means over any states that are degenerate with them. Those within 0.3 eV can differ, since a flatter band nearby can outweigh that state.", "The rest of the states lies in shells that aren't named, such as most elements' outer s, or in no orbital, as between the atoms. Most metals' empty p shells aren't projected on, so their neighbours' counts and shares take in part of that weight.", "The d shell of Lu is wide enough to take in part of the neighbours' states, so its weight in the filled states can be too high.", "r²SCAN puts Lu's filled 4f levels too high, so their centre is too shallow.", "These states are calculated without spin–orbit coupling, which would split Lu 4f.", "The remaining notes are on the crystal's structure and ground state.", "r²SCAN can choose the wrong magnetic order, or give one to a crystal that really has none."], "caution": "The crystal's structure or ground state is in some doubt; see the notes after the results.", "structure": {"cell": {"a": 5.711, "b": 5.474, "c": 7.99, "beta": 101.89}, "sites": [["Lu", "2a", 0.1565, 0, 0.1885], ["Rh", "2a", 0.3125, 0.9929, 0.7244], ["F", "2a", 0.0295, 0.1817, 0.7084], ["F", "2a", 0.0396, 0.2985, 0.0175], ["F", "2a", 0.1261, 0.6909, 0.7115], ["F", "2a", 0.26, 0.9952, 0.4827], ["F", "2a", 0.3768, 0.9956, 0.9667], ["F", "2a", 0.4092, 0.3031, 0.2715], ["F", "2a", 0.4865, 0.7835, 0.2657]], "relaxed_in": "r²SCAN", "starting_structure": "a guess, made by putting other elements into another crystal's structure, and relaxing or resizing it with learned potentials"}, "values": {"filled_shells": {"Lu 5d": {"electrons_per_atom": 0.9, "centre_eV": -4.26, "lower_mark_eV": -6.2, "upper_mark_eV": -2.3}, "Lu 4f": {"electrons_per_atom": 14.0, "centre_eV": -1.89, "lower_mark_eV": -2.5, "upper_mark_eV": -1.6}, "Rh 4d": {"electrons_per_atom": 6.6, "centre_eV": -3.25, "lower_mark_eV": -6.7, "upper_mark_eV": -0.2}, "F 2p": {"electrons_per_atom": 5.5, "centre_eV": -3.63, "lower_mark_eV": -5.8, "upper_mark_eV": -1.8}}, "shares_within_0.3_eV_of_the_valence_band_top_percent": {"Rh 4d": 60, "F 2p": 37, "Lu 5d": 1, "Lu 4f": 1, "the rest": 1}, "shares_within_0.3_eV_of_the_conduction_band_bottom_percent": {"Rh 4d": 65, "F 2p": 33, "the rest": 1}, "shares_of_the_highest_filled_state_percent": {"Rh 4d": 58, "F 2p": 40, "Lu 4f": 1, "the rest": 1}, "shares_of_the_lowest_empty_state_percent": {"Rh 4d": 67, "F 2p": 30, "Lu 5d": 1, "the rest": 2}, "other_spins_edge_below_the_valence_band_top_eV": 0.27, "other_spins_edge_above_the_conduction_band_bottom_eV": 1.96, "top_and_bottom_have_opposite_spins": false}, "ground_state": {"method": "r²SCAN", "program": "our DFT code", "energy_above_hull_meV_per_atom": 0, "magnetic_order": "ferromagnetic", "kind_of_order_is_decided_in_this_method": false}, "notes_on_the_results": {"notes": ["The remaining notes are on the crystal's structure and ground state.", "The magnetic order is undecided, since the lowest states are too close to rank with confidence.", "The gap depends on the order: in r²SCAN and on the same k-points, another state, with opposed spins and no net moment, has a gap that is 0.09 eV wider.", "Without a U, the gap in r²SCAN of a compound with moments on an open d shell can be several times too narrow.", "The ground state leaves out spin–orbit coupling, which is strong on Rh, and can change or remove the moments, and with them the order and any gap."]}, "run_times": {"this_property": ["Our DFT code, r²SCAN single point with density of states (18 atoms, 144 k-points, 700-point k-mesh for the density of states, spin-polarised): 6.1 min on 16 vCPUs (Intel Xeon)."]}}